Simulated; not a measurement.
{"film": "amorphous InGaZnO₄", "defect": "one added F", "series": "Added F atoms in amorphous InGaZnO₄, from site to site", "method": "Plane-wave PAW DFT in our DFT code, at the one k-point (¼, ¼, ¼) and at the film's own fixed lattice. r²SCAN found the structures, with the middle of a smooth cutoff at 330 eV in the searches and then at 540 eV. HSE06, DD-PBE0 and HISS are single points at those structures, at 510 eV. DD-PBE0 has 1/ε∞ = 0.276 of exact exchange, by the film's calculated ε∞, and HISS is a double range-separated hybrid. An even number of electrons was relaxed without spin, and then tested for a lower magnetic state in r²SCAN, but not in the hybrids. \"HSE06, relaxed\" is no single point, but has each structure converged again in HSE06. At each charge DFT relaxed starting structures about the site. Where a first round of those gave a form of the wanted sort, with an even number of electrons, a learned potential proposed more. The lowest form of that sort was taken, which needn't be the lowest in the cell. Where hops were searched, it then settled, step by step, into any lower minimum that it reaches with its charge kept, either over less than 0.2 eV or, if that minimum is no hop away, by a way no higher than its lowest hop. The film wasn't annealed about it. Only the ion F⁻ was searched, between the film's atoms or in the place of an O that it pushes out. The first starts lay within about 3.5 Å of the chosen O, and were followed wherever they relaxed to. A hop moves the defect by over 1.5 Å, or changes which anions are bonded to each other. It keeps its charge all the way, and in r²SCAN has a barrier back of at least 0.15 eV. Ways on which the charge leaves for a band weren't aimed at, and don't count. A move of under 2.5 Å counts only if the ion both loses a metal and gains one. Changing places with an O was hardly searched. A hop may only cross the void that it's in, and leaving that can take several times as much, so the lowest doesn't show how mobile it is. A hop's barrier is r²SCAN's highest saddle over the start, with no zero-point energy or correction for images. Where it has several, those within 0.1 eV of that one were tested too, and some lower ones, as where its prefactor is large. Its rate adds the waiting time over any of them that lengthens the wait by a quarter or more in some method. An untested one may still be the slowest. A rate is along that one way, and counts no time in any minimum but the start. A hop's end may fall further. A single hop may be undone, so these aren't the activation energies of diffusion. Climbing-image nudged elastic bands (NEBs) ran towards the likeliest neighbouring minima. A saddle was sought at each hump, and any that converged was relaxed down both sides, until saddles, or NEBs with no hump, joined the two ends, or a few rounds had run. The lowest hops found are given, with each sort of end in turn. Rates are from harmonic transition-state theory with quantum modes and no thermal expansion, times Skodje and Truhlar's tunnelling factor for a parabolic barrier. A prefactor is one saddle's rate divided by exp(−barrier/kT), so it includes the zero-point energy, which the barrier leaves out. Every method's rate has r²SCAN's prefactor, in which any other mode within 15 cm⁻¹ of zero counts as 15. The modes are the whole cell's, at the lower cutoff. Structures and charges are r²SCAN's. A way that was still unjoined after a few rounds of NEBs was dropped, unless those put it under every joined hop, in which case more were run. In, Ga and Zn count as bonded to O, F or N within 2.65, 2.35 and 2.5 Å, and to Cl within 0.35 more. Two anions are bonded within 2.1 Å, or 2.3 with Cl. A metal's count of O leaves out an added O₂. Its bond to O is broken or made if it passes that length by 0.15 Å on both sides.", "film's_making": "The film is modelled by 8 cubic, periodic and stoichiometric cells of 168 atoms, with no surface and no hydrogen of their own. A learned potential cooled each from a melt, at 10 K/ps from 1,900 to 700 K, at no pressure. r²SCAN relaxed the cells to zero pressure, though a cube keeps a shear stress of about 1 GPa, and aged them: it put a vacancy (neutral, and +2) or a proton at each O, or a hydride beside each metal atom, relaxed, undid that and relaxed again, and kept any form that was over 0.04 eV lower with no O–O or metal–metal bond. A wider search can still find lower ones. A sputtered or ALD film isn't made so, and its structure may differ.", "known_errors": "At 14 sites of seven such defects in two compositions, r²SCAN's search was repeated with about twice the starts and paths. Two, of F and Cl in an O's place, found lower starts and hadn't ended. Of the others' 14 lowest barriers, eight stayed within 0.05 eV, and six fell, by 3 to 23%, so a lower hop is often missed. Converged again in cells four times as large, in r²SCAN at the lower cutoff, 13 barriers moved by 0.06 eV (root mean square; 4% of their mean), and one of them by about 20%. Another, which moves 26 atoms, didn't converge there. At the same structures, 94 r²SCAN barriers, none of them O₂'s, differed in VASP by 0.05 eV (root mean square; 4% of their mean), and the oxide ion's by 9%. Against the RPA at the same structures, 131 barriers of F, Cl, N₂ and the oxide ion differed by 8% in r²SCAN, 4% in HSE06, 5% in DD-PBE0 and 14% in HISS (root mean squares, over their mean of 1.3 eV). These defects' prefactors weren't tested, and nor was the harmonic approximation.", "lab_check": "We know of no measured barrier or rate that is surely this defect's, so these values are unchecked.", "cell": {"atoms": "In24 Ga24 Zn24 O96", "side_Å": 12.85, "film's_density_g/cm³": 5.84}, "site": "cell 7, site 117, an O that was chosen at random, apart from its cell's others", "charges": [{"charge": "−1", "start": {"it_is": "a fluoride ion", "its_anions": [{"atom": "F", "its_metals_(and_how_many_O_each_has)": "Zn at 1.96 Å (3 O), Ga at 2.00 Å (5 O)", "Bader_charge_e": -0.8}]}, "search": "21 relaxations at neighbouring places, 25 NEBs and 19 saddles, some of which may be the same", "hops": [{"hop": "F changes places with an O", "its_move_Å": 2.93, "its_metals": {"kept": "none", "lost": "GaZn", "gained": "In2Zn"}, "saddles_on_the_way": 3, "at_the_highest": "a rearrangement on the way", "film's_change": {"furthest_move": "F by 2.93 Å", "move_over_0.5_Å": "1 F, 3 O, 2 In and 1 Zn", "bonds_broken": "2 In–O and 2 Zn–O", "bonds_made": "2 In–O, 1 Ga–O and 2 Zn–O"}, "saddle": {"its_unstable_mode_moves_most": "O", "its_anions": [{"atom": "F", "its_metals_(and_how_many_O_each_has)": "In at 2.05 Å (5 O), Zn at 2.17 Å (4 O), In at 2.19 Å (5 O)", "Bader_charge_e": -0.8}], "moving_O's_metals": "Zn at 1.84 Å (4 O), Ga at 1.94 Å (6 O), In at 2.15 Å (6 O)", "atoms_within_3.5_Å_of_the_moving_O_xyz": "O 0.00 0.00 0.00; Zn -0.49 -0.43 -1.72; Ga -0.20 -1.41 1.31; In 1.08 1.55 1.04; O 1.02 -0.22 2.34; O -1.64 -0.49 2.23; Zn -2.38 0.97 1.17; O -1.41 -2.47 0.21; O 1.40 -2.55 0.54; O 1.46 -0.89 -2.43; In 2.65 -1.20 -0.70; O 2.86 0.97 -0.07; O -0.72 2.04 2.15; O -0.35 1.23 -2.86; O 0.33 3.27 -0.11; O -2.23 2.60 -0.01", "imaginary_wavenumber_cm⁻¹": 70}, "end": {"it_is": "a fluoride ion", "its_anions": [{"atom": "F", "its_metals_(and_how_many_O_each_has)": "In at 2.10 Å (4 O), In at 2.11 Å (5 O), Zn at 2.36 Å (4 O)", "Bader_charge_e": -0.79}]}, "end_over_the_start_eV": {"r²SCAN": 0.31, "HSE06": 0.23, "DD-PBE0": 0.21, "HISS": 0.15, "HSE06, relaxed": 0.22}, "barrier_eV": {"r²SCAN": 1.11, "HSE06": 1.22, "DD-PBE0": 1.23, "HISS": 1.32, "HSE06, relaxed": 1.22}, "barrier's_range_across_methods": {"eV": 0.21, "percent_of_their_mean": 17}, "repeats": [{"method": "r²SCAN in VASP 6.6.1, with its usual PAW potentials (In_d, Ga_d, Zn, O and F), at 600 eV and at the same k-point and structures. Where a filled level lies within 0.5 eV of the conduction edge, the lower of a singlet and a triplet is taken. A charged cell's PBEsol start warns of BRMIX, as it begins from neutral atoms.", "barrier_eV": 1.13}], "zero-point_change_eV": -0.01, "other_saddles_that_slow_it": [{"over_r²SCAN's_highest_eV": {"r²SCAN": -0.04, "HSE06": -0.16, "DD-PBE0": -0.19, "HISS": -0.29}, "imaginary_wavenumber_cm⁻¹": 22, "zero-point_change_eV": 0.05, "prefactor_THz": {"100 °C": 1.4, "250 °C": 1.8, "400 °C": 2.0}}], "rates": {"100 °C": {"prefactor_THz": 12.0, "log10_of_the_rate_per_second": {"r²SCAN": -2.4, "HSE06": -3.4, "DD-PBE0": -3.6, "HISS": -4.7, "HSE06, relaxed": -3.4}, "range_in_decades": 2.3}, "250 °C": {"prefactor_THz": 12.0, "log10_of_the_rate_per_second": {"r²SCAN": 1.9, "HSE06": 1.2, "DD-PBE0": 1.2, "HISS": 0.4, "HSE06, relaxed": 1.3}, "range_in_decades": 1.5}, "400 °C": {"prefactor_THz": 12.0, "log10_of_the_rate_per_second": {"r²SCAN": 4.2, "HSE06": 3.8, "DD-PBE0": 3.8, "HISS": 3.2, "HSE06, relaxed": 3.8}, "range_in_decades": 1.0}}, "notes": ["Its rates count the other saddle given too, while the barrier and the prefactor beside them are those of r²SCAN's highest alone. A height over it is from single points at both saddles, as the search left them, with spin tested only at a narrow gap. Relaxed HSE06 takes HSE06's."]}, {"hop": "F moves to another place", "its_move_Å": 3.19, "its_metals": {"kept": "none", "lost": "GaZn", "gained": "GaZn"}, "saddles_on_the_way": 1, "film's_change": {"furthest_move": "F by 3.19 Å", "move_over_0.5_Å": "1 F and 1 O", "bonds_broken": "1 In–O and 1 Zn–O", "bonds_made": "1 Zn–O"}, "saddle": {"its_unstable_mode_moves_most": "F", "its_anions": [{"atom": "F", "its_metals_(and_how_many_O_each_has)": "Ga at 1.99 Å (4 O), Zn at 2.24 Å (4 O)", "Bader_charge_e": -0.82}], "atoms_within_3.5_Å_of_the_moving_F_xyz": "F 0.00 0.00 0.00; Ga -0.96 1.43 0.99; Zn 0.76 1.43 -1.55; O -0.89 2.11 -0.72; O -0.99 -0.17 2.19; Ga -1.37 -1.75 1.11; O 0.12 -2.49 0.20; O 0.41 -0.62 -2.42; Ga 1.04 -1.94 -1.28; Zn -1.46 -0.95 -2.07; O 0.34 2.30 1.95; O 2.72 -1.42 -0.73; O 2.19 2.28 -0.49; O -2.50 -2.05 -0.67; Ga 0.45 -0.06 3.37; O 2.12 -0.39 2.70", "imaginary_wavenumber_cm⁻¹": 135}, "end": {"it_is": "a fluoride ion", "its_anions": [{"atom": "F", "its_metals_(and_how_many_O_each_has)": "Zn at 2.07 Å (4 O), Ga at 2.09 Å (4 O)", "Bader_charge_e": -0.82}]}, "end_over_the_start_eV": {"r²SCAN": 1.03, "HSE06": 1.14, "DD-PBE0": 1.17, "HISS": 1.34, "HSE06, relaxed": 1.13}, "barrier_eV": {"r²SCAN": 1.38, "HSE06": 1.46, "DD-PBE0": 1.49, "HISS": 1.61, "HSE06, relaxed": 1.46}, "barrier's_range_across_methods": {"eV": 0.23, "percent_of_their_mean": 15}, "zero-point_change_eV": -0.03, "rates": {"100 °C": {"prefactor_THz": 21.0, "log10_of_the_rate_per_second": {"r²SCAN": -5.4, "HSE06": -6.5, "DD-PBE0": -6.8, "HISS": -8.4, "HSE06, relaxed": -6.4}, "range_in_decades": 3.0}, "250 °C": {"prefactor_THz": 19.0, "log10_of_the_rate_per_second": {"r²SCAN": -0.1, "HSE06": -0.8, "DD-PBE0": -1.1, "HISS": -2.2, "HSE06, relaxed": -0.8}, "range_in_decades": 2.2}, "400 °C": {"prefactor_THz": 18.0, "log10_of_the_rate_per_second": {"r²SCAN": 2.9, "HSE06": 2.3, "DD-PBE0": 2.1, "HISS": 1.2, "HSE06, relaxed": 2.3}, "range_in_decades": 1.7}}}], "barriers_of_the_other_hops_that_were_found,_in_r²SCAN_at_the_lower_cutoff_eV": [1.72, 1.85, 2.12, 2.37]}], "note_on_the_runs": "A run of rough relaxations has up to four, with the time of all and the steps of the longest.", "run_times": ["rough r²SCAN relaxations of a search, in our DFT code, 6 runs (169 atoms): 220 to 770 s each on 4 vCPUs (AMD EPYC).", "rough r²SCAN bands, with their saddles and descents, in our DFT code, 25 runs (169 atoms): 334 to 5,484 s each on 4 vCPUs (AMD EPYC, AMD EPYC 9755, Intel Xeon).", "r²SCAN saddle search and single point, in our DFT code, 2 runs (169 atoms): 261 to 422 s each on 8 vCPUs (AMD EPYC 9755, Intel Xeon).", "single points in HSE06, DD-PBE0, HISS, with the search for lower states, in our DFT code, 4 runs (169 atoms): 39 to 58 s each on one H100.", "HSE06 saddle search and single point, in our DFT code, 2 runs (169 atoms): 33 to 36 s each on one H100.", "r²SCAN relaxation and single point, in our DFT code, 2 runs (169 atoms): 172 to 223 s each on 8 vCPUs (AMD EPYC).", "HSE06 relaxation and single point, in our DFT code, 2 runs (169 atoms): 24 to 26 s each on one H100.", "the whole cell's rough r²SCAN force constants, by finite differences, in our DFT code, 5 runs (169 atoms): 205 to 252 s each on one H100.", "single points in r²SCAN, HSE06, DD-PBE0, HISS, with the search for lower states, in our DFT code, 3 runs (169 atoms): 52 to 68 s each on one H100."]}